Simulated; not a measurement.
{"formula": "FrInBi2", "space_group": "C2/c", "property": "relaxed structure and formation energy", "method": {"name": "r²SCAN+rVV10", "program": "our DFT code", "known_error": "On compounds with a large volume per atom in our tests, it missed measured formation enthalpies by 0.06 eV per atom and volumes by 1.7% on average."}, "notes": ["A learned potential took the relaxation's first steps, and DFT finished it. No distortion of lower symmetry was looked for, except any that an order of spins or orbitals brings, so the crystal may be unstable against one.", "The values with spin–orbit coupling rest on a further run, with no atom moved. All the others leave it out. In our tests on six compounds, our DFT code and VASP differed by 0.01 eV per atom on average in the coupling's effect on the formation energy.", "The hull is built from a list of measured and predicted phases of these elements, in the same method. Most of those were relaxed by a learned potential and then loosely by DFT, which in a few left the potential's cell as it was.", "Our list of phases has no other structure of this formula, so none was compared.", "Nearly all the compounds of Fr from which the hull is built are copies of like elements' compounds, so a missing competing phase is likelier than usual.", "Francium has no stable isotope, so this crystal is radioactive."], "caution": "Some of these results are doubtful; see the notes after them.", "values": {"formation_energy_eV_per_atom": -0.324, "energy_above_hull_meV_per_atom": 3, "band_gap_eV": 0.0, "states_at_fermi_level_per_eV_per_atom": 0.04, "unenhanced_sommerfeld_coefficient_mJ_per_K2_per_mol_of_atoms": 0.1, "density_g_per_cm3": 7.79, "volume_Å3_per_atom": 40.27, "magnetic_order": "none", "formation_energy_with_spin_orbit_eV_per_atom": -0.334, "band_gap_with_spin_orbit_eV": 0.0, "states_at_fermi_level_with_spin_orbit_per_eV_per_atom": 0.19, "dimensions_of_bonding": 3, "is_polar": false, "nearest_neighbours_Å": {"In–Bi": 2.98, "Fr–In": 4.0}, "neighbours": {"Fr": "4 In (2 at 4.00 and 2 at 4.06 Å), 10 Bi at 4.07 to 4.32 Å and 2 Fr at 4.64 Å", "In": "4 Bi (2 at 2.98 and 2 at 2.99 Å), 2 In at 3.84 Å and 4 Fr (2 at 4.00 and 2 at 4.06 Å)", "Bi": "2 In at 2.98 and 2.99 Å, 1 Bi at 3.03 Å and 5 Fr at 4.07 to 4.32 Å [1 more Bi at 4.23 Å]"}, "lowest_mixture_of_other_formulas": [{"formula": "FrIn2Bi2", "space_group": "I4/mmm", "share_of_atoms": 0.486, "formation_energy_eV_per_atom": -0.323, "structure_is_by_analogy": true}, {"formula": "FrBi4", "space_group": "I4/mmm", "share_of_atoms": 0.278, "formation_energy_eV_per_atom": -0.201, "structure_is_by_analogy": true}, {"formula": "Fr7In4Bi6", "space_group": "P-1", "share_of_atoms": 0.236, "formation_energy_eV_per_atom": -0.482, "structure_is_by_analogy": true}], "energy_above_that_mixture_meV_per_atom": 3}, "structure": {"cell": {"a": 6.812, "b": 14.939, "c": 6.802, "beta": 111.43}, "sites": [["Fr", "4e", 0, 0.1057, 0.25], ["In", "4e", 0, 0.7457, 0.25], ["Bi", "8f", 0.1427, 0.3763, 0.1232]], "relaxed_in": "r²SCAN+rVV10", "before_relaxation": {"source": "a guess, made by putting other elements into another crystal's structure, with its cell estimated from like compounds, by learned potentials and a fit to DFT's volumes", "space_group": "C2/c", "cell": {"a": 6.881, "b": 15.51, "c": 6.987, "beta": 112.49}, "sites": [["Fr", "4e", 0, 0.1074, 0.25], ["In", "4e", 0, 0.7455, 0.25], ["Bi", "8f", 0.139, 0.3709, 0.1256]]}}, "notes_on_the_results": {"notes": ["The states at the Fermi level are averaged over about 0.1 eV. Its bands overlap so little that this average may be what gives it most of them, so they and the Sommerfeld coefficient are only rough.", "The formation energy is relative to bcc Fr (a calculated form, as the solid has never been made), fcc In and rhombohedral Bi.", "The relaxed crystal is itself among the listed phases, one built by analogy with a form of CsInBi₂.", "No moments survive from a start with parallel spins.", "It has no gap, as the valence and conduction bands overlap, by at least 0.17 eV.", "With spin–orbit coupling it has no gap, as the valence and conduction bands overlap by at least 0.18 eV. Without it there is none, as they overlap by at least 0.17 eV. The two overlaps come from different k-points, so a change in them needn't all be the coupling's.", "Its bands, in r²SCAN+rVV10, touch or overlap only slightly, and that functional can close a real gap."]}, "run_times": {"relaxation_and_ground_state": ["The learned potential PET-MAD, first guess at the structure, which DFT may not use (8 atoms): 18 s on 4 vCPUs (AMD EPYC).", "Our DFT code, r²SCAN+rVV10 single point, 2 runs (8 atoms): 30 s (108 k-points, light settings) and 81 s (36 k-points, spin-polarised) on 4 vCPUs (Intel Xeon).", "Our DFT code, r²SCAN+rVV10 single point (8 atoms, 108 k-points, spin-polarised, light settings): 15 s on 16 vCPUs (Intel Xeon).", "Our DFT code, r²SCAN+rVV10 relaxation, 2 runs (8 atoms): 2.9 min (320 k-points, 5 steps) and 3.0 min (120 k-points, 12 steps) on 16 vCPUs (Intel Xeon).", "Our DFT code, r²SCAN+rVV10 single point with band energies, 3 runs (8 atoms, 160 k-points): from 9 s (bands at 42 k-points) to 49 s (bands at 236 k-points) on 16 vCPUs, summing to 68 s.", "Our DFT code, r²SCAN+rVV10 single point with density of states (8 atoms, 60 k-points, 480-point k-mesh for the density of states): 10 s on 16 vCPUs (AMD EPYC).", "Our DFT code, r²SCAN+rVV10+SOC single point with density of states (8 atoms, 60 k-points, 480-point k-mesh for the density of states): 96 s on 16 vCPUs (AMD EPYC).", "Our DFT code, r²SCAN+rVV10+SOC single point with band energies (8 atoms, 60 k-points, bands at 13 k-points): 95 s on 16 vCPUs (Intel Xeon).", "Together these used 3.0 vCPU-hours."]}}